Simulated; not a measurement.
{"formula": "Ce2CmO6", "space_group": "P-3m1", "property": "plasma frequency and Fermi velocity", "method": {"name": "r²SCAN", "program": "The DFT code and BoltzTraP2 26.3.1", "known_error": "In our tests on 28 metals, its plasma frequencies missed the measured ones by 13% in the median and were mostly too high, most of all in the magnets Fe and FeSn, at 1.7 and 2.6 times the measured."}, "notes": ["BoltzTraP2 interpolated the bands from 449 irreducible k-points. The sums over the Fermi surface are at 300 K, without spin–orbit coupling. The plasma frequency is Drude's, unscreened. All electrons are taken to have one mean free path λ, which isn't calculated. Correlations that make electrons heavier are left out.", "In reality an actinide's 5f bands are much changed by spin–orbit coupling and by correlation, which are left out, so these figures are only a rough guide wherever those bands reach the Fermi level.", "These are the figures of the magnetic order that is given, and can change much with that order.", "Where Ce's 4f states lie at the Fermi level, their correlation can make the real velocity and plasma frequency far lower.", "The remaining notes are on the crystal's structure and ground state.", "Nearly all the compounds of Cm from which the hull is built are copies of like elements' compounds, so a missing competing phase is likelier than usual.", "r²SCAN leaves the 4f electron of trivalent Ce at the Fermi level, which can make an insulator a metal. A partly filled 4f shell has several states in r²SCAN, and a calculation can end in one that is up to 0.1 eV per atom above the lowest.", "Without a U, r²SCAN can turn an insulating oxide or halide with moments into a metal.", "r²SCAN can choose the wrong magnetic order in a metal."], "caution": "Some of these results are doubtful; see the notes after them.", "values": {"plasma_frequency_eV": 1.16, "rms_fermi_velocity_1e5_m_per_s": 1.94, "resistivity_times_mean_free_path_1e-16_ohm_m2": 76.7, "lowest_plasma_frequency_eV": 0.13, "highest_plasma_frequency_eV": 1.42, "resistivity_times_mean_free_path_along_best_axis_1e-16_ohm_m2": 51.5, "resistivity_times_mean_free_path_along_worst_axis_1e-16_ohm_m2": null, "spin_polarisation_of_current_percent": 100}, "structure": {"cell": {"a": 3.835, "c": 9.417}, "sites": [["Ce", "2d", "1/3", "2/3", 0.3329], ["Cm", "1a", 0, 0, 0], ["O", "2c", 0, 0, 0.2493], ["O", "2d", "1/3", "2/3", 0.0812], ["O", "2d", "1/3", "2/3", 0.5834]], "relaxed_in": "r²SCAN", "starting_structure": "a guess, made by putting other elements into another crystal's structure, with its cell estimated from like compounds, by learned potentials and a fit to DFT's volumes"}, "ground_state": {"method": "r²SCAN", "program": "dft", "energy_above_hull_meV_per_atom": 6, "magnetic_order": "ferromagnetic", "kind_of_order_is_decided_in_this_method": false}, "notes_on_the_results": {"notes": ["The plasma frequency is 1.42 eV in the ab plane and 0.13 along c, with a root mean square of 1.16.", "The resistivity times λ is 51.5 × 10⁻¹⁶ Ω m² in the ab plane and 3800 along c, with a harmonic mean of 76.7. A product of over 999 isn't given as a value, since it is only rough, and the k-mesh's noise can make it far too low.", "The mean plasma frequency is 1.16 eV for the majority spin and 0.00 eV for the minority spin, which add in squares. In these sums the two spins have 0.18 and 0.00 states per eV and atom. With one relaxation time, the current's spin polarisation is 100%, in favour of the majority spin.", "A plasma frequency under 0.2 eV may be mostly the k-mesh's noise.", "In this method it has few carriers, whose number rests on a slight overlap of the bands, so these figures are only rough.", "The remaining notes are on the crystal's structure and ground state.", "The magnetic order is undecided, since the lowest states are too close to rank with confidence."]}, "run_times": {"this_property": ["r²SCAN single point with band energies, 5 runs (9 atoms, 1,152 k-points, spin-polarised): from 32 s (bands at 204 k-points) to 73 s (bands at 69 k-points) on 16 vCPUs (Intel Xeon), summing to 4.8 min.", "BoltzTraP2, band interpolation and Boltzmann transport, 3 runs (9 atoms, 4 bands): from 3 s (69 irreducible k-points) to 5 s (449 irreducible k-points) on 4 vCPUs (AMD EPYC), summing to 12 s.", "Together these used 78 vCPU-minutes."]}}